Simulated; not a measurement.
{"formula": "Hf4Pt3Au", "space_group": "Pm", "property": "Bader charges", "method": {"name": "r²SCAN, with Bader's analysis of the density", "program": "our DFT code", "known_error": "In our tests on over 100 crystals, our DFT code's and VASP's mean charges of an element differed by 0.01 e in the median, and by about 0.3 e at most, in perchlorates, where our DFT code's match a calculation with all the electrons."}, "notes": ["A Bader charge is not an oxidation state: in a salt it's usually smaller, and in an alloy it also counts how the atoms share the space.", "Our own script averages the atoms' charges, and gives any maximum of the density on a bond between two like atoms of a non-metal or metalloid to those atoms.", "Electrons between the atoms, as in an electride, count as an atom's unless the density has a maximum there.", "The values leave out spin–orbit coupling."], "structure": {"cell": {"a": 5.467, "b": 4.36, "c": 6.361, "beta": 89.91}, "sites": [["Hf", "1a", 0, 0, 0], ["Hf", "1a", 0.2304, 0, 0.5175], ["Hf", "1b", 0.5138, 0.5, 0.1551], ["Hf", "1b", 0.7135, 0.5, 0.6594], ["Pt", "1a", 0.5239, 0, 0.8813], ["Pt", "1a", 0.7053, 0, 0.3772], ["Pt", "1b", 0.1976, 0.5, 0.7904], ["Au", "1b", 0.0281, 0.5, 0.2895]], "relaxed_in": "r²SCAN", "starting_structure": "a guess, made by putting other elements into another crystal's structure, and relaxing or resizing it with learned potentials"}, "values": {"mean_charges_e": {"Hf": 1.84, "Pt": -1.91, "Au": -1.63}, "mean_basin_volumes_Å3": {"Hf": 13.4, "Pt": 24.6, "Au": 24.2}}, "ground_state": {"method": "r²SCAN", "program": "our DFT code", "energy_above_hull_meV_per_atom": 26, "magnetic_order": "none"}, "run_times": {"this_property": ["Our DFT code, r²SCAN single point with Bader charges (8 atoms, 560 k-points): 35 s on 16 vCPUs (AMD EPYC)."]}}